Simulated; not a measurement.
{"title": "I dissolved in NiAl, between its sites and at its vacancies", "series": ["I in intermetallic compounds, at vacancies", "I in intermetallic compounds, between the sites", "Light impurities in NiAl, at Al vacancies", "Light impurities in NiAl, at Ni vacancies", "Light impurities in NiAl, between the sites"], "method": "Plane-wave PAW DFT in VASP 6.6.1, in a neutral periodic cell of the ideal crystal, of fixed size, with no spin–orbit coupling. The supercells have no spin, though PBEsol tested the guest's main structures for a moment. The learned potentials PET-OMat-S 1.0 and PET-MAD-S 1.6 proposed structures and shaped the optimiser's steps, and give none of the values. r²SCAN relaxed them with quicker settings: a coarse 2×2×2 k-mesh, a smearing of 0.2 eV, a cutoff of 400 eV, and softer PAW datasets, some with fewer semicore shells. Those also gave the guest's force constants, by central differences with the host held still. Its final energies are single points at 500 eV, with the recommended or harder datasets, on a 5×5×5 mesh in the coarse mesh's density (Harris's energy), extrapolated from a smearing of 0.1 eV to none. For those each structure was given any symmetry that it had within 0.1 Å, and stretched to those datasets' lattice, which was relaxed at 800 eV. r²SCAN+rVV10, PBEsol and RPBE gave single points at those structures on the coarse mesh, stretched to each one's own lattice (for r²SCAN+rVV10 only to first order, by the pressure), and take r²SCAN's correction for the mesh and its force constants. Each relaxed its own gases and elements.", "search": "Each potential relaxed the guest from starts all over the crystal and within 2.8 Å of each vacancy, and shook the lowest forms. Forms with a neighbour of another element in the vacancy, and the guest at that neighbour's site, were also sought. r²SCAN screened the unlike low ones by single points, and relaxed the likeliest. A lower form can be missed, and the guest meets no other defect or guest. Twenty random cases were searched again, harder and from another seed but with the same potentials. They gave no lower interstitial, and one trap that was 0.04 eV lower. ", "definitions": "A solution energy is that of putting one guest atom in the crystal, in the lowest form found, and is positive where that costs energy. It's static unless it has the zero-point energies, of the guest and the gas alone. At a vacancy the guest may take the empty site or lie beside it, and the removed atom joins its own pure element (face-centred cubic Al; face-centred cubic Ni), so those energies are lower in a crystal that is poor in that element, and the sites are not for one equilibrium. A binding energy is that gained when an interstitial guest meets a vacancy that is already there. A solubility is the guests per host atom in equilibrium with 1 bar of each named gas, for an ideal gas and guests that don't meet. Above about −2 it only says how far the guest's activity must fall for the solution to be dilute, and any compound that the guest forms with the host would cap it. Values at a temperature count the guest's own harmonic vibrations and its equivalent places, but not the host's vibrations, expansion, melting or changes of phase, which can be worth a decade or two. A relaxation volume is the defect's swelling of the crystal at a fixed shape: the rise in the cell's pressure times its volume, over the bulk modulus for an even scaling of the perfect crystal. A free crystal's can differ much where the crystal is anisotropic or its atoms shift under pressure, and a small one even in sign. The strain energy is roughly what the even swelling would release, and hasn't been taken off.", "known_errors": "We found no sound measurement for this sort of guest and host, so these values are unchecked. In tests, a still finer mesh moved solution and binding energies by up to 0.07 eV (6%) in eight cases, harder datasets at 600 eV by up to 0.04 eV (1%) in six, and a self-consistent density moved five solution energies by up to 0.03 eV (1%). Seventeen metals' vacancies were within 3% of a second program's. The fine mesh's own correction can be 0.6 eV (20 to 60%), so the other methods, which borrow it, aren't wholly independent. The cell's size wasn't tested. Relaxation volumes come from the coarse mesh, and were up to 12% off for five interstitials, and probably about 20% for copper's vacancy, though one doubtful test gave 50%.", "doubts": ["Some of these results are doubtful; see the notes after them."], "host": {"name": "NiAl", "structure": "CsCl type", "space_group": "Pm-3m (221)", "r²SCAN lattice constants, Å": [2.862, 2.862, 2.862], "r²SCAN bulk modulus, under a uniform stretch with no relaxation, GPa": 180, "supercell": "108 sites, about 12 Å or more from their images", "formation energy, eV per atom": {"r²SCAN": -0.69, "r²SCAN+rVV10": -0.69, "PBEsol": -0.68, "RPBE": -0.64}, "r²SCAN mean Bader charges, e": {"Ni": -1.88, "Al": 1.88}}, "forms": {"as an interstitial": {"solution energy, eV": {"from I₂ gas": {"static": {"r²SCAN": 10.01, "r²SCAN+rVV10": 9.82, "PBEsol": 8.84, "RPBE": 9.12}, "with zero-point energies": {"r²SCAN": 10.02, "r²SCAN+rVV10": 9.84, "PBEsol": 8.86, "RPBE": 9.14}}, "from HI, leaving H₂": {"static": {"r²SCAN": 10.08, "r²SCAN+rVV10": 9.89, "PBEsol": 8.93, "RPBE": 9.16}, "with zero-point energies": {"r²SCAN": 10.1, "r²SCAN+rVV10": 9.9, "PBEsol": 8.94, "RPBE": 9.18}}}, "agreement": "r²SCAN, r²SCAN+rVV10, PBEsol and RPBE put the static solution energy from I₂ gas from 8.84 to 10.01 eV, a spread of 12% of r²SCAN's value.", "log₁₀ of the solubility in this form": {"under I₂": {"100 °C": {"r²SCAN": -138.8, "r²SCAN+rVV10": -136.3, "PBEsol": -123.1, "RPBE": -126.8}, "400 °C": {"r²SCAN": -78.4, "r²SCAN+rVV10": -77.0, "PBEsol": -69.6, "RPBE": -71.7}, "800 °C": {"r²SCAN": -50.2, "r²SCAN+rVV10": -49.4, "PBEsol": -44.7, "RPBE": -46.1}}, "under HI and H₂": {"100 °C": {"r²SCAN": -140.5, "r²SCAN+rVV10": -137.8, "PBEsol": -124.9, "RPBE": -128.0}, "400 °C": {"r²SCAN": -79.5, "r²SCAN+rVV10": -78.0, "PBEsol": -70.8, "RPBE": -72.6}, "800 °C": {"r²SCAN": -51.1, "r²SCAN+rVV10": -50.2, "PBEsol": -45.7, "RPBE": -46.8}}}, "r²SCAN's lowest form": {"form": "The guest is on a site of Al, 0.07 Å from its centre. Site with no atom of its own within 0.7 Å: Ni (2.4 Å from the guest). An atom of Al (4.8 Å from the guest) stands on a site of Ni. An atom of Ni (2.6 Å from the guest) lies off the sites, or shares one. An atom of Ni (2.8 Å from the guest) lies off the sites, or shares one.", "guest's nearest atoms' distances, Å": {"Ni": [2.58, 2.59, 2.59, 2.6, 2.63, 2.66, 2.66, 2.67, 2.8], "Al": [2.89, 2.98, 2.99, 3.0, 3.07, 3.07]}, "guest's Bader charge, e": -0.28, "guest's Bader volume, Å³": 19.6, "quanta of the guest's vibrations, meV": [14, 16, 16], "relaxation volume, Å³": 37.4, "strain energy of the fixed cell, eV": 0.62, "atoms around the guest (x y z from it, Å)": "Ni -1.53 1.50 -1.44; Ni 2.05 -0.69 -1.43; Ni -1.52 1.48 1.48; Ni 1.43 -1.48 1.60; Ni 1.44 1.53 1.58; Ni 1.49 1.64 -1.47; Ni -1.62 -1.52 -1.47; Ni -1.57 -1.46 1.60; Ni 0.69 -2.31 -1.44; Al -0.02 -0.01 -2.89; Al -0.03 2.98 0.04; Al -2.99 -0.02 0.04; Al -0.05 0.01 3.00; Al 3.05 0.17 0.31; Al -0.24 -3.04 0.40"}, "other low forms": [{"static energy over that form, eV": {"r²SCAN": 0.16, "r²SCAN+rVV10": 0.17, "PBEsol": 0.13, "RPBE": 0.12}, "in r²SCAN": {"form": "The guest is on a site of Al, 0.19 Å from its centre. Site with no atom of its own within 0.7 Å: Ni (2.4 Å from the guest). An atom of Al (2.8 Å from the guest) stands on a site of Ni. An atom of Ni (2.6 Å from the guest) lies off the sites, or shares one. An atom of Ni (2.9 Å from the guest) lies off the sites, or shares one.", "guest's nearest atoms' distances, Å": {"Ni": [2.5, 2.56, 2.57, 2.59, 2.59, 2.64, 2.72, 2.85], "Al": [2.85, 2.91, 2.94, 2.98, 2.99, 3.15, 3.17]}, "guest's Bader charge, e": -0.33, "guest's Bader volume, Å³": 19.8, "quanta of the guest's vibrations, meV": [15, 15, 17], "relaxation volume, Å³": 38.2, "strain energy of the fixed cell, eV": 0.65, "atoms around the guest (x y z from it, Å)": "Ni 1.47 1.34 1.52; Ni -1.57 1.34 1.52; Ni 1.39 -1.64 1.40; Ni -0.85 1.97 -1.45; Ni 1.53 1.39 -1.56; Ni 1.37 -1.66 -1.53; Ni -1.55 -1.68 1.48; Al -1.63 -1.73 -1.57; Ni -2.29 0.45 -1.64; Al 2.90 -0.15 -0.05; Al -0.07 -0.17 2.93; Al 0.08 2.97 0.25; Al -0.05 -0.07 -2.99; Al -0.04 -3.15 0.01; Al -3.15 -0.25 0.26"}}]}, "at the Al vacancy": {"lone vacancy's formation energy, eV": {"r²SCAN": 2.31, "r²SCAN+rVV10": 2.35, "PBEsol": 2.21, "RPBE": 2.06}, "solution energy, with the making of the vacancy, eV": {"from I₂ gas": {"static": {"r²SCAN": 5.3, "r²SCAN+rVV10": 5.04, "PBEsol": 4.3, "RPBE": 4.92}, "with zero-point energies": {"r²SCAN": 5.31, "r²SCAN+rVV10": 5.06, "PBEsol": 4.32, "RPBE": 4.94}}, "from HI, leaving H₂": {"static": {"r²SCAN": 5.37, "r²SCAN+rVV10": 5.1, "PBEsol": 4.39, "RPBE": 4.96}, "with zero-point energies": {"r²SCAN": 5.39, "r²SCAN+rVV10": 5.12, "PBEsol": 4.4, "RPBE": 4.98}}}, "binding energy, eV": {"static": {"r²SCAN": 7.02, "r²SCAN+rVV10": 7.13, "PBEsol": 6.75, "RPBE": 6.26}, "with zero-point energies": {"r²SCAN": 7.02, "r²SCAN+rVV10": 7.13, "PBEsol": 6.75, "RPBE": 6.25}}, "agreement": "r²SCAN, r²SCAN+rVV10, PBEsol and RPBE put the static binding energy from 6.26 to 7.13 eV, a spread of 12% of r²SCAN's value.", "log₁₀ of the vacancies per host atom that would trap half of the guests": {"100 °C": {"r²SCAN": -92.4, "r²SCAN+rVV10": -93.9, "PBEsol": -88.7, "RPBE": -82.1}, "400 °C": {"r²SCAN": -50.1, "r²SCAN+rVV10": -51.0, "PBEsol": -48.1, "RPBE": -44.4}, "800 °C": {"r²SCAN": -30.5, "r²SCAN+rVV10": -31.0, "PBEsol": -29.2, "RPBE": -26.9}}, "the lone vacancy, in r²SCAN": "Its lowest form found isn't the plain one. Site with no atom of its own within 0.7 Å: Ni (2.5 Å from the emptied site). An atom of Ni (0.1 Å from the emptied site) stands on a site of Al.", "in r²SCAN": {"form": "The guest is on a site of Al, 0.0 Å from its centre.", "guest's nearest atoms' distances, Å": {"Ni": [2.59, 2.59, 2.59, 2.59, 2.59, 2.59, 2.59, 2.59], "Al": [2.96, 2.96, 2.96, 2.96, 2.96, 2.96]}, "guest's Bader charge, e": -0.38, "guest's Bader volume, Å³": 19.8, "quanta of the guest's vibrations, meV": [17, 17, 17], "relaxation volume, Å³": 12.6, "strain energy of the fixed cell, eV": 0.07, "atoms around the guest (x y z from it, Å)": "Ni 1.50 -1.50 -1.50; Ni -1.50 1.50 -1.50; Ni 1.50 1.50 1.50; Ni -1.50 -1.50 -1.50; Ni 1.50 -1.50 1.50; Ni -1.50 1.50 1.50; Ni -1.50 -1.50 1.50; Ni 1.50 1.50 -1.50; Al -2.96 0.00 0.00; Al 0.00 0.00 2.96; Al 0.00 -2.96 0.00; Al 0.00 0.00 -2.96; Al 2.96 0.00 0.00; Al 0.00 2.96 0.00"}}, "at the Ni vacancy": {"lone vacancy's formation energy, eV": {"r²SCAN": 1.12, "r²SCAN+rVV10": 1.15, "PBEsol": 1.15, "RPBE": 1.06}, "solution energy, with the making of the vacancy, eV": {"from I₂ gas": {"static": {"r²SCAN": 6.87, "r²SCAN+rVV10": 6.63, "PBEsol": 5.92, "RPBE": 6.37}, "with zero-point energies": {"r²SCAN": 6.89, "r²SCAN+rVV10": 6.65, "PBEsol": 5.94, "RPBE": 6.39}}, "from HI, leaving H₂": {"static": {"r²SCAN": 6.94, "r²SCAN+rVV10": 6.69, "PBEsol": 6.0, "RPBE": 6.41}, "with zero-point energies": {"r²SCAN": 6.96, "r²SCAN+rVV10": 6.71, "PBEsol": 6.02, "RPBE": 6.43}}}, "binding energy, eV": {"static": {"r²SCAN": 4.25, "r²SCAN+rVV10": 4.34, "PBEsol": 4.07, "RPBE": 3.81}, "with zero-point energies": {"r²SCAN": 4.25, "r²SCAN+rVV10": 4.34, "PBEsol": 4.07, "RPBE": 3.81}}, "agreement": "r²SCAN, r²SCAN+rVV10, PBEsol and RPBE put the static binding energy from 3.81 to 4.34 eV, a spread of 12% of r²SCAN's value.", "log₁₀ of the vacancies per host atom that would trap half of the guests": {"100 °C": {"r²SCAN": -55.9, "r²SCAN+rVV10": -57.1, "PBEsol": -53.4, "RPBE": -49.9}, "400 °C": {"r²SCAN": -30.3, "r²SCAN+rVV10": -30.9, "PBEsol": -28.8, "RPBE": -26.9}, "800 °C": {"r²SCAN": -18.3, "r²SCAN+rVV10": -18.8, "PBEsol": -17.4, "RPBE": -16.2}}, "in r²SCAN": {"form": "The guest is on a site of Ni, 0.0 Å from its centre.", "guest's nearest atoms' distances, Å": {"Al": [2.71, 2.71, 2.71, 2.71, 2.71, 2.71, 2.71, 2.71], "Ni": [2.9, 2.9, 2.9, 2.9, 2.9, 2.9]}, "guest's Bader charge, e": -1.28, "guest's Bader volume, Å³": 24.1, "quanta of the guest's vibrations, meV": [17, 17, 17], "relaxation volume, Å³": 20.0, "strain energy of the fixed cell, eV": 0.18, "atoms around the guest (x y z from it, Å)": "Al -1.57 1.57 1.57; Al 1.57 -1.57 1.57; Al -1.57 -1.57 -1.57; Al -1.57 -1.57 1.57; Al 1.57 1.57 -1.57; Al 1.57 1.57 1.57; Al -1.57 1.57 -1.57; Al 1.57 -1.57 -1.57; Ni 0.00 0.00 2.90; Ni -2.90 0.00 0.00; Ni 0.00 -2.90 0.00; Ni 2.90 0.00 0.00; Ni 0.00 0.00 -2.90; Ni 0.00 2.90 0.00"}}}, "notes_on_the_results": {"doubts": ["In the lowest interstitial at least one of the host's atoms has left its own site, which may take a high barrier. The values assume that such an atom stays near, though it may go off altogether and leave the guest with a vacancy.", "The fixed cell holds 0.62 eV of strain with the lowest interstitial, and in a larger one its energy would probably be lower by half of that or more."]}, "run_times": ["a perfect crystal, relaxed in r²SCAN in VASP, 4 runs (1 to 2 atoms): 49 to 99 s each on 32 vCPUs (AMD EPYC).", "a perfect crystal, relaxed in PBEsol in VASP, 3 runs (1 to 2 atoms): 27 to 43 s each on 32 vCPUs (AMD EPYC, Intel Xeon).", "a perfect crystal, relaxed in RPBE in VASP, 3 runs (1 to 2 atoms): 27 to 74 s each on 32 vCPUs (AMD EPYC, Intel Xeon).", "a perfect crystal, relaxed in r²SCAN+rVV10 in VASP, 3 runs (1 to 2 atoms): 52 to 110 s each on 32 vCPUs (AMD EPYC, Intel Xeon).", "a reference gas, relaxed in r²SCAN in VASP, with its vibrations, 3 runs (2 atoms): 191 to 381 s each on 16 vCPUs (AMD EPYC, Intel Xeon).", "a reference gas, relaxed in PBEsol in VASP, with its vibrations, 3 runs (2 atoms): 65 to 195 s each on 16 vCPUs (AMD EPYC).", "a reference gas, relaxed in RPBE in VASP, with its vibrations, 3 runs (2 atoms): 65 to 102 s each on 16 vCPUs (AMD EPYC).", "a reference gas, relaxed in r²SCAN+rVV10 in VASP, with its vibrations, 3 runs (2 atoms): 435 to 550 s each on 16 vCPUs (AMD EPYC, Intel Xeon).", "single points in r²SCAN and r²SCAN+rVV10 in VASP, with Bader charges by critic2, and r²SCAN's levels on the fine mesh, 13 runs (107 to 109 atoms): 1,374 to 5,433 s each on 32 vCPUs (AMD EPYC, Intel Xeon).", "a PBEsol single point in VASP, on the coarse mesh, 13 runs (107 to 109 atoms): 462 to 984 s each on 16 vCPUs (AMD EPYC, Intel Xeon).", "a RPBE single point in VASP, on the coarse mesh, 13 runs (107 to 109 atoms): 502 to 1,152 s each on 16 vCPUs (AMD EPYC, Intel Xeon).", "a search for forms and paths with the learned potential PET-OMat-S 1.0, which only proposes structures (109 atoms): 810 s on 8 vCPUs (AMD EPYC).", "a search for forms and paths with the learned potential PET-MAD-S 1.6, which only proposes structures (109 atoms): 3,276 s on 8 vCPUs (AMD EPYC).", "the choice of the next runs, with any further paths from the learned potential PET-OMat-S 1.0, 20 runs: 4 to 252 s each on 4 vCPUs (AMD EPYC, Intel Xeon).", "a r²SCAN single point in VASP, to screen a proposed structure, 87 runs (107 to 109 atoms): 320 to 2,496 s each on 16 vCPUs (AMD EPYC, Intel Xeon).", "a r²SCAN relaxation in VASP, with the guest's force constants, 10 runs (108 to 109 atoms): 858 to 3,281 s each on 32 vCPUs (AMD EPYC, Intel Xeon).", "a r²SCAN search for a saddle in VASP, with the guest's force constants and a descent to its ends, 12 runs (109 atoms): 2,463 to 14,293 s each on 32 vCPUs (AMD EPYC, Intel Xeon).", "a r²SCAN search for a saddle in VASP, from an elastic band, with the guest's force constants and a descent to its ends, 2 runs (109 atoms): 2,897 to 10,404 s each on 32 vCPUs (AMD EPYC, Intel Xeon).", "PBEsol single points in VASP, with and without spin, 4 runs (108 to 109 atoms): 1,371 to 1,845 s each on 16 vCPUs (AMD EPYC, Intel Xeon).", "a search for single sites' forms with the learned potential PET-MAD-S 1.6, which only proposes structures, 2 runs (107 atoms): 246 to 371 s each on 4 vCPUs (AMD EPYC).", "a search for single sites' forms with the learned potential PET-OMat-S 1.0, which only proposes structures, 2 runs (107 atoms): 236 to 317 s each on 4 vCPUs (AMD EPYC).", "a r²SCAN relaxation in VASP, 2 runs (107 atoms): 1,258 to 2,223 s each on 32 vCPUs (AMD EPYC).", "a search for the guest's forms at a vacancy with the learned potential PET-OMat-S 1.0, which only proposes structures, 4 runs (108 atoms): 95 to 412 s each on 8 vCPUs (AMD EPYC, Intel Xeon).", "a search for the guest's forms at a vacancy with the learned potential PET-MAD-S 1.6, which only proposes structures, 2 runs (108 atoms): 239 to 1,042 s each on 8 vCPUs (AMD EPYC)."]}